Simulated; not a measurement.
{"material": "Pnnm Pd₂B(110) on P-4m2 AlGaAs₂(100) [zincblende (110)]", "family": "metals on semiconductors and insulators", "design": {"substrate": "AlGaAs2", "film": "Pd2B", "fit": 1}, "method": "One abrupt interface between two stoichiometric slabs in vacuum, at 0 K, with the film strained to the substrate. Indices are on the axes of each space group's standard setting. Each crystal was relaxed beforehand in r²SCAN+rVV10 in VASP. The learned potential PET-MAD ranked its faces and endings, and with D3 chose the arrangement, and but for magnetic metals and some other magnets set the film's thinning and inner displacements and each slab's far face, which DFT holds as they are. r²SCAN+rVV10 in our DFT code (PAW, 480 eV, dipole correction) relaxed up to 6 Å on each side of the interface, and the same atoms of each slab alone, for up to three pairs of endings. The values are those of the pair with the highest work of separation less the cost of its two cuts, which is the potential's less what the bare slabs gain in DFT. Band edges are those of the unstrained bulk crystals in HSE06, plus any spin–orbit shift from r²SCAN in VASP, lined up by the atoms' potentials in each slab's middle, and followed to the interface along any field there.", "check_against_measurements": {"summary": "The barriers were compared with published measurements on 249 pairs, whatever face was measured and with a pair's two barriers related by its measured gap, and were 0.45 eV off for electrons and 0.53 for holes (root mean square), with the largest misses on wide gaps. Their differences between two substrates under one metal beat predicting none, though for electrons only narrowly without the gaps of over 5 eV, but those between two metals on one substrate didn't: they were 0.44 eV off against 0.38, though 70% of those measured at 0.2 eV or more had the right sign. The works were compared with those of 62 pairs, mostly from liquid drops on ceramics or glass and then raised by 28% (the median by which the solid metals' calculated surface energies exceed their liquids' measured surface tensions), and were 0.76 J/m² too high on average, most of all on nitrides, SiC and diamond, and their differences were worse than predicting none (1.04 against 0.54 J/m²). The dipole is unchecked. Where two metals' barriers were calculated to differ by 0.65 eV or more, the measured difference was typically a third of that, so a ranking of metals is the calculation's, and may not hold in real contacts. The 25 electron barriers that were calculated at 0.6 eV or less, with 1.5 eV or more for holes, were 0.5 eV too low on average. About a fifth of the library was added after this comparison: most of its magnets, ordered alloys and semimetals, every crystal of over 24 atoms, and those with Pr, Nd or a noble gas. Eleven electron barriers with those metals, seven of them Cr's, were then 0.77 eV off, or 0.43 without Cr on BN, which was 2.2 eV too low. Three more were stopped unfinished.", "properties": {"electron barrier": {"bar": "missed, with an error in a change of substrate of 0.63 eV, against a bar of 0.40 and 1.31 for predicting no change", "least_change_taken_as_resolved": "0.65 eV"}, "hole barrier": {"bar": "missed, with an error in a change of substrate of 0.80 eV, against a bar of 0.40 and 1.71 for predicting no change", "least_change_taken_as_resolved": "0.8 eV"}}, "failed": {"a barrier's change between two metals on one substrate": "an error of 0.44 eV, against a bar of 0.40 and 0.38 for predicting no change", "work of separation": "an error in a change of 1.04 J/m², against a bar of 0.45 and 0.54 for predicting no change"}}, "known_limit": "Against measurements of liquid metals on crystals with a gap, this method's works of separation did worse than predicting no change. They are those of ideal, clean faces, and can be many times the measured ones, above all on diamond, SiC and nitrides.", "warnings": ["Under this face, AlGaAs₂'s ordered cell has planes with unlike shares of Ga and Al, where a random alloy's are alike. So its bare levels and the values belong to this ordering and ending, and needn't be the alloy's.", "AlGaAs₂ is a small ordered cell, which stands for a crystal whose mixed atoms are usually disordered. Its gap and band edges may differ from a random one's by a few tenths of an eV.", "Nothing tests how far the two crystals would react in time, or whether this interface could be grown. Other faces, endings or oxygen contents can give very different values."], "substrate": {"formula": "AlGaAs2", "space_group": "P-4m2", "lattice_lengths_A": [3.996, 3.996, 5.672], "face": "(100)", "cells_in_the_ending": 1, "outer_planes_before_relaxing": "AlAs, GaAs at 2.0 Å", "on_the_relaxed_bare_face": "each element's outermost atom lies at a depth of 0.0 Å for As, 0.7 Å for Al and 2.1 Å for Ga", "hse06_gap_eV": 1.75, "r2scan_rvv10_gap_without_spin_orbit_coupling_eV": 1.46, "spin_orbit_coupling_included": true, "bare_ionisation_energy_eV": 5.41, "bare_electron_affinity_eV": 3.66}, "film": {"formula": "Pd2B", "space_group": "Pnnm", "lattice_lengths_A": [4.702, 5.133, 3.137], "face": "(110)", "cells_in_the_ending": 1, "outer_planes_before_relaxing": "Pd, Pd at 1.1 Å, B₂ at 1.4 Å, Pd at 1.7 Å", "on_the_relaxed_bare_face": "each element's outermost atom lies at a depth of 0.0 Å for Pd and 1.2 Å for B", "note": "The lattice lengths are the unstrained crystal's, and the bare levels the strained film's.", "bare_work_function_eV": 4.46}, "fit": "3 cells of Pd₂B(110) on 3 of AlGaAs₂(100), with [1-10] along [011], in 68.0 Å² and 144 atoms; the film is strained by +4.2% and −0.3% in the plane and −1.4% along its normal", "values": {"electron_barrier_eV": 0.97, "hole_barrier_eV": 0.78, "work_of_separation_J_per_m2": 1.6, "shortest_distance_across_A": 2.46, "interface_dipole_eV": -0.18}, "standard_errors": {}, "definitions": {"electron_barrier_eV": "The substrate's conduction edge less the Fermi level.", "hole_barrier_eV": "The Fermi level less the substrate's valence edge.", "work_of_separation_J_per_m2": "The energy to part the interface into two relaxed slabs, with the film still strained.", "shortest_distance_across_A": "The shortest distance between an atom of the substrate and one of the film.", "interface_dipole_eV": "How far joining raises the film's levels against the substrate's, from where a common vacuum level puts them."}, "search": ["the learned potential PET-MAD, with D3's dispersion, relaxed 32 placings of 2 pairs of endings, and has a work of separation of 1.62 J/m² for this one", "AlGaAs₂ ends, before relaxing and in one cell of its face, in AlAs, GaAs at 2.0 Å", "Pd₂B ends, before relaxing and in one cell of its face, in Pd, Pd at 1.1 Å, B₂ at 1.4 Å, Pd at 1.7 Å", "AlGaAs₂'s indices are on its ordered cell's axes, and its (100) is the (110) face of its parent zincblende"], "other_endings": ["in the same DFT with AlGaAs₂ ending in GaAs, AlAs at 2.0 Å, which ranks 0.20 J/m² behind: electron barrier 0.91 eV, hole barrier 0.84 eV, dipole −0.21 eV and work of separation 1.40 J/m², with a bare ionisation energy of 5.50 eV for AlGaAs₂ and Pd–Ga nearest across (its joined cell's furthest atom, of Pd, moved 0.48 Å)"], "bonding": "shortest distance across 2.46 Å (Pd–Al, the film's atom first); contacts within 1.17 times their covalent radii and 0.7 Å of both atoms' shortest: Pd–Al 11.8 per nm² at 2.46–2.78 Å, Pd–As 10.3 per nm² at 2.48–2.79 Å", "structure": {"cell_A": [[3.996, 5.672, 0.0], [-7.992, 5.672, 0.0], [0.0, 0.0, 50.4]], "symbols": "Ga As Al As Ga As Al As Ga As Al As Ga As Al As Ga As Al As Ga As Al As Ga As Al As Ga As Al As Ga As Al As Ga As Al As Ga As Al As Ga As Al As Ga As Al As Ga As Al As Ga As Al As Ga As Al As Ga As Al As Ga As Al As Pd Pd B B Pd Pd Pd Pd B B Pd Pd Pd Pd B B Pd Pd Pd Pd B B Pd Pd Pd Pd B B Pd Pd Pd Pd B B Pd Pd Pd Pd B B Pd Pd Pd Pd B B Pd Pd Pd Pd B B Pd Pd Pd Pd B B Pd Pd Pd Pd B B Pd Pd Pd Pd B B Pd Pd", "substrate_atoms": 72, "positions_from_the_learned_potential_A": [[-4.0, 5.25, 7.74], [-2.0, 9.75, 7.05], [-2.0, 8.52, 9.18], [-4.0, 7.1, 9.3], [-3.99, 5.65, 11.3], [-2.0, 9.89, 11.25], [-2.0, 8.51, 13.27], [-4.0, 7.09, 13.27], [-4.0, 5.67, 15.27], [-2.0, 9.92, 15.27], [-2.0, 8.51, 17.27], [-4.0, 7.09, 17.27], [-4.0, 5.67, 19.27], [-2.0, 9.92, 19.27], [-2.0, 8.51, 21.27], [-4.0, 7.09, 21.27], [-4.0, 5.67, 23.26], [-2.0, 9.92, 23.26], [-1.98, 8.5, 25.24], [-4.0, 7.13, 25.24], [-3.95, 5.66, 27.17], [-6.0, 4.31, 27.18], [-2.0, 8.78, 29.25], [-3.99, 6.9, 29.27], [-4.0, 10.93, 7.74], [1.99, 4.08, 7.05], [2.0, 2.85, 9.18], [-0.0, 1.43, 9.3], [-3.99, 11.33, 11.3], [2.0, 4.22, 11.25], [2.0, 2.84, 13.27], [-0.0, 1.42, 13.27], [0.0, 0.0, 15.27], [2.0, 4.25, 15.27], [2.0, 2.84, 17.27], [-0.0, 1.42, 17.27], [0.0, 0.0, 19.27], [2.0, 4.25, 19.27], [2.0, 2.84, 21.27], [-0.0, 1.42, 21.27], [0.0, 0.0, 23.26], [2.0, 4.25, 23.26], [1.97, 2.83, 25.26], [-0.03, 1.42, 25.25], [3.93, 5.62, 27.2], [1.96, 4.18, 27.3], [1.87, 2.68, 29.28], [-0.1, 1.3, 29.22], [-0.0, 5.25, 7.74], [-2.0, 4.08, 7.05], [-2.0, 2.85, 9.18], [-0.0, 7.1, 9.3], [0.0, 5.65, 11.3], [-2.0, 4.22, 11.25], [-2.0, 2.84, 13.27], [-0.0, 7.09, 13.27], [-0.0, 5.67, 15.27], [-2.0, 4.25, 15.27], [-2.0, 2.84, 17.27], [-0.0, 7.09, 17.27], [-0.0, 5.67, 19.27], [-2.0, 4.25, 19.27], [-2.0, 2.84, 21.27], [-0.0, 7.09, 21.27], [-0.0, 5.67, 23.26], [-2.0, 4.25, 23.26], [-2.0, 2.87, 25.3], [0.02, 7.11, 25.25], [0.03, 5.67, 27.22], [-1.96, 4.27, 27.34], [-1.87, 3.01, 29.48], [0.09, 7.28, 29.06], [-6.7, 5.44, 43.35], [2.64, 4.52, 42.34], [-4.8, 8.14, 42.15], [-0.12, 0.6, 42.11], [1.1, 2.34, 41.85], [-6.9, 5.17, 40.7], [-4.52, 8.54, 40.07], [0.82, 1.93, 38.99], [-6.62, 5.55, 38.69], [2.03, 3.67, 38.7], [3.25, 5.38, 38.42], [-4.74, 8.24, 37.35], [-6.34, 5.95, 36.66], [2.99, 5.04, 35.67], [-4.45, 8.67, 35.34], [0.22, 1.09, 35.31], [1.43, 2.82, 34.99], [-6.5, 5.76, 33.92], [-4.19, 9.21, 33.36], [1.22, 2.49, 31.98], [-6.28, 6.01, 31.86], [2.39, 4.26, 31.91], [-0.32, 0.3, 31.52], [-4.18, 8.95, 30.71], [-1.37, 1.66, 43.35], [-0.02, 6.41, 42.34], [0.53, 4.36, 42.15], [-2.79, 2.49, 42.11], [-1.56, 4.23, 41.85], [-1.57, 1.39, 40.7], [0.81, 4.76, 40.07], [-1.84, 3.82, 38.99], [-1.29, 1.77, 38.69], [-0.64, 5.56, 38.7], [0.59, 7.27, 38.42], [0.59, 4.46, 37.35], [-1.01, 2.17, 36.66], [0.35, 6.92, 35.66], [0.89, 4.87, 35.32], [-2.44, 2.98, 35.29], [-1.22, 4.7, 34.96], [-1.21, 1.87, 33.94], [1.18, 5.28, 33.3], [-1.47, 4.24, 31.75], [-0.93, 2.25, 31.9], [-0.28, 6.0, 31.98], [0.91, 7.78, 31.68], [1.02, 5.08, 30.55], [-4.03, 3.55, 43.35], [-2.69, 8.3, 42.34], [-2.14, 6.25, 42.15], [-5.45, 4.38, 42.11], [-4.23, 6.12, 41.85], [-4.23, 3.28, 40.7], [-1.86, 6.65, 40.07], [-4.51, 5.72, 38.99], [-3.96, 3.66, 38.69], [-3.3, 7.45, 38.7], [-2.08, 9.16, 38.42], [-2.08, 6.35, 37.35], [-3.68, 4.06, 36.66], [-2.32, 8.83, 35.61], [-1.77, 6.76, 35.36], [-5.08, 4.9, 35.28], [-3.87, 6.64, 34.87], [-3.81, 3.87, 33.91], [-1.39, 7.17, 33.39], [-4.21, 6.23, 31.82], [-3.58, 4.21, 31.83], [-2.94, 7.96, 32.26], [-1.69, 9.64, 31.7], [-1.78, 6.84, 30.77]], "relaxed_positions_A": [[-4.0, 5.25, 7.74], [-2.0, 9.75, 7.05], [-2.0, 8.52, 9.18], [-4.0, 7.1, 9.3], [-3.99, 5.65, 11.3], [-2.0, 9.89, 11.25], [-2.0, 8.51, 13.27], [-4.0, 7.09, 13.27], [-4.0, 5.67, 15.27], [-2.0, 9.92, 15.27], [-2.0, 8.51, 17.27], [-4.0, 7.09, 17.27], [-4.0, 5.67, 19.27], [-2.0, 9.92, 19.27], [-2.0, 8.51, 21.27], [-4.0, 7.09, 21.27], [-4.0, 5.67, 23.26], [-2.0, 9.92, 23.26], [-1.98, 8.5, 25.25], [-3.99, 7.12, 25.25], [-3.96, 5.66, 27.19], [-6.0, 4.3, 27.2], [-1.96, 8.82, 29.32], [-4.0, 6.89, 29.33], [-4.0, 10.93, 7.74], [1.99, 4.08, 7.05], [2.0, 2.85, 9.18], [-0.0, 1.43, 9.3], [-3.99, 11.33, 11.3], [2.0, 4.22, 11.25], [2.0, 2.84, 13.27], [0.0, 1.42, 13.27], [0.0, 0.0, 15.27], [2.0, 4.25, 15.27], [2.0, 2.84, 17.27], [0.0, 1.42, 17.27], [0.0, 0.0, 19.27], [2.0, 4.25, 19.27], [2.0, 2.84, 21.27], [0.0, 1.42, 21.27], [0.0, 0.0, 23.26], [2.0, 4.25, 23.26], [1.97, 2.82, 25.26], [-0.03, 1.41, 25.26], [3.93, 5.61, 27.21], [1.95, 4.18, 27.28], [1.83, 2.75, 29.31], [-0.09, 1.31, 29.2], [-0.0, 5.25, 7.74], [-2.0, 4.08, 7.05], [-2.0, 2.85, 9.18], [-0.0, 7.1, 9.3], [0.0, 5.65, 11.3], [-2.0, 4.22, 11.25], [-2.0, 2.84, 13.27], [0.0, 7.09, 13.27], [0.0, 5.67, 15.27], [-2.0, 4.25, 15.27], [-2.0, 2.84, 17.27], [0.0, 7.09, 17.27], [0.0, 5.67, 19.27], [-2.0, 4.25, 19.27], [-2.0, 2.84, 21.27], [0.0, 7.09, 21.27], [0.0, 5.67, 23.26], [-2.0, 4.25, 23.26], [-1.99, 2.87, 25.31], [0.02, 7.11, 25.24], [0.02, 5.68, 27.22], [-1.97, 4.28, 27.35], [-1.83, 3.01, 29.52], [0.14, 7.28, 29.07], [-6.68, 5.46, 43.35], [2.65, 4.54, 42.34], [-4.79, 8.16, 42.15], [-0.11, 0.62, 42.11], [1.11, 2.36, 41.85], [-6.88, 5.19, 40.7], [-4.51, 8.56, 40.07], [0.84, 1.95, 38.99], [-6.61, 5.57, 38.69], [2.04, 3.68, 38.7], [3.26, 5.4, 38.42], [-4.73, 8.26, 37.34], [-6.33, 5.97, 36.66], [3.01, 5.04, 35.66], [-4.44, 8.66, 35.34], [0.23, 1.09, 35.32], [1.42, 2.82, 35.04], [-6.47, 5.8, 33.92], [-4.19, 9.15, 33.35], [1.22, 2.5, 32.01], [-6.29, 6.02, 31.84], [2.4, 4.27, 31.91], [-0.34, 0.3, 31.51], [-4.19, 8.98, 30.66], [-1.36, 1.68, 43.35], [-0.01, 6.43, 42.34], [0.54, 4.38, 42.15], [-2.77, 2.51, 42.11], [-1.55, 4.25, 41.85], [-1.55, 1.41, 40.7], [0.82, 4.78, 40.07], [-1.83, 3.84, 38.99], [-1.28, 1.79, 38.69], [-0.62, 5.58, 38.7], [0.6, 7.29, 38.42], [0.6, 4.48, 37.34], [-1.0, 2.18, 36.66], [0.35, 6.94, 35.64], [0.9, 4.89, 35.33], [-2.44, 2.99, 35.31], [-1.21, 4.69, 34.98], [-1.24, 1.82, 33.95], [1.18, 5.24, 33.3], [-1.5, 4.24, 31.76], [-0.92, 2.27, 31.95], [-0.28, 5.98, 32.0], [0.92, 7.75, 31.71], [1.0, 5.08, 30.56], [-4.02, 3.57, 43.35], [-2.67, 8.32, 42.34], [-2.12, 6.27, 42.15], [-5.44, 4.4, 42.11], [-4.21, 6.14, 41.85], [-4.22, 3.3, 40.7], [-1.84, 6.67, 40.07], [-4.49, 5.73, 38.99], [-3.94, 3.68, 38.69], [-3.29, 7.47, 38.7], [-2.06, 9.18, 38.42], [-2.06, 6.37, 37.34], [-3.66, 4.08, 36.66], [-2.3, 8.84, 35.6], [-1.77, 6.76, 35.36], [-5.08, 4.91, 35.29], [-3.88, 6.63, 34.9], [-3.8, 3.88, 33.92], [-1.44, 7.12, 33.36], [-4.21, 6.19, 31.81], [-3.61, 4.16, 31.84], [-2.97, 7.91, 32.19], [-1.72, 9.62, 31.74], [-1.76, 6.79, 30.71]], "largest_force_eV_per_A": 0.032}, "run_times": ["structure search with the learned potential PET-MAD and D3 (144 atoms): 260 s on 16 vCPUs (AMD EPYC).", "r²SCAN+rVV10 potentials and edges of a bulk crystal in our DFT code (4 atoms): 7 s on 16 vCPUs (Intel Xeon).", "HSE06 band edges of a bulk crystal in our DFT code (4 atoms): 9 s on 16 vCPUs (AMD EPYC).", "r²SCAN+rVV10 relaxation of a slab in our DFT code, 5 runs (72 to 144 atoms): 35 to 414 s each on 16 vCPUs (AMD EPYC).", "r²SCAN+rVV10 single point of a slab in our DFT code, 5 runs (72 to 144 atoms): 138 to 688 s each on 16 vCPUs (AMD EPYC, Intel Xeon)."]}